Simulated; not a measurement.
{"formula": "Sc3MnIn3Ge2", "space_group": "P-62m", "property": "magnetic ground state among collinear orders", "method": {"name": "r²SCAN", "program": "dft", "known_error": "On metals of V to Ni other than oxides and halides in our tests, it told rightly whether a magnet has a net moment or is an antiferromagnet in 82 of 96, made strong magnets' net moments 14% too large on average, and gave moments to 13 of 22 that have no magnetic order. Its competing phases and elements may have used any of our builds. Put on one zero, their energies agreed within 0.13 meV per atom in nine of ten, but about one magnetic run in fifty ended in another state."}, "notes": ["The moments are spins alone, and a site's is that within a sphere whose radius is about 0.4 of its atom's shortest bond.", "Plain r²SCAN's moments in the antiferromagnetic metals that we tested were about right where the measured ones are large, but 1 to 2 μB too high where those are about 2 μB or less. Plain r²SCAN also gives moments, small or large, to many metals that have no magnetic order."], "caution": "Some of these results are doubtful; see the notes after them.", "values": {"magnetic_order": "antiferromagnetic", "kind_of_order_is_decided_in_this_method": true, "net_moment_μB_per_formula_unit": 0.0, "site_moments_μB": {"Sc": [0.11, -0.11], "Mn": [3.35, -3.35]}, "list_of_orders": [{"order": "the ground state's order (spins opposed in all of the Mn–Mn pairs at 4.08 Å and none at 7.14 Å)", "energy_meV_per_magnetic_atom": -297}, {"order": "spins opposed in all of the Mn–Mn pairs at 4.08 Å and 2/3 at 7.14 Å", "energy_meV_per_magnetic_atom": -287}, {"order": "spins opposed in none of the Mn–Mn pairs at 4.08 Å and 2/3 at 7.14 Å", "energy_meV_per_magnetic_atom": -19.7}, {"order": "parallel spins", "energy_meV_per_magnetic_atom": 0}]}, "structure": {"cell": {"a": 7.198, "c": 4.03}, "sites": [["Sc", "3f", 0.4081, 0, 0], ["Mn", "1a", 0, 0, 0], ["In", "3g", 0.7477, 0, 0.5], ["Ge", "2d", "1/3", "2/3", 0.5]], "relaxed_in": "r²SCAN", "starting_structure": "a guess, made by putting other elements into a known structure and scaling its cell"}, "ground_state": {"method": "r²SCAN", "program": "dft", "energy_above_hull_meV_per_atom": 120}, "notes_on_the_results": {"notes": ["By their coarse meshes of k-points, the list's energies can be several meV off.", "Spins are opposed in all of the Mn–Mn pairs at 4.03 Å. The spins form alternating (001) layers, 4.0 Å apart.", "This is the lowest state found from four collinear starts. The list's distances and energies, per Mn, are from rougher runs with fewer k-points, on the structure relaxed from parallel spins. With the two compared states relaxed and with the full k-points, this state lies 319 meV per Mn below parallel spins."]}}